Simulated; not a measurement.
{"formula": "P2TeS6", "space_group": "R3", "property": "effective masses", "method": {"name": "r²SCAN+rVV10 without spin–orbit coupling or phonons, as the bare bands' conductivity masses, averaged over each edge's carriers at 300 K", "program": "The DFT code and BoltzTraP2 26.3.1", "known_error": "In our tests against HSE06 with spin–orbit coupling, r²SCAN's mean masses were 8% off for the electrons of 12 semiconductors and 13% off for the holes of nine, which were mostly too light."}, "notes": ["A carrier's mass is the harmonic mean over directions.", "The distance to the next band is the least at one k-point, among the states within 0.1 eV of the edge.", "Spin–orbit coupling on its heavy atoms can change the masses markedly.", "Coordinates of k are in the reciprocal axes of the conventional cell.", "The remaining notes are on the crystal's structure and ground state.", "The gap in r²SCAN+rVV10 is typically 20 to 30% too narrow, by our tests.", "With spin–orbit coupling a gap in r²SCAN+rVV10 is usually too narrow, so it needn't be nearer the real one than the gap without."], "values": {"electron_mass_mₑ": 2.3, "electron_masses_by_direction_mₑ": {"in the ab plane": 2.0, "along c": 3.5}, "electron_density_of_states_mass_mₑ": 6.9, "effective_density_of_conduction_states_at_300_K_per_cm3": 4.5e+20, "conduction_bottom_at": "near k = (0.28, 0.24, 0.46)", "distance_to_the_next_conduction_band_eV": 0.37, "hole_mass_mₑ": 1.6, "hole_masses_by_direction_mₑ": {"in the ab plane": 2.5, "along c": 0.92}, "hole_density_of_states_mass_mₑ": 3.1, "effective_density_of_valence_states_at_300_K_per_cm3": 1.4e+20, "valence_top_at": "near k = (0.1, −0.01, 1.48)", "distance_to_the_next_valence_band_eV": 0.77}, "structure": {"cell": {"a": 6.141, "c": 19.541}, "sites": [["P", "3a", 0, 0, 0], ["P", "3a", 0, 0, 0.1136], ["Te", "3a", 0, 0, 0.3896], ["S", "9b", 0, 0.6828, 0.1427], ["S", "9b", -0.0084, 0.3126, 0.9712]], "relaxed_in": "r²SCAN+rVV10", "starting_structure": "a guess, made by putting other elements into another crystal's structure, and relaxing or resizing it with learned potentials"}, "ground_state": {"method": "r²SCAN+rVV10", "program": "dft", "energy_above_hull_meV_per_atom": 0, "magnetic_order": "none"}, "run_times": {"this_property": ["r²SCAN+rVV10 single point with band energies, 2 runs (9 atoms, 4×4×4 k-mesh): 8 s (bands at 2 k-points) and 15 s (bands at 43 k-points) on 4 vCPUs (AMD EPYC).", "r²SCAN+rVV10 single point with band energies, 4 runs (9 atoms, 4×4×4 k-mesh): from 11 s (bands at 275 k-points) to 13 s (bands at 320 k-points) on 16 vCPUs (AMD EPYC), summing to 49 s.", "BoltzTraP2, band interpolation and Boltzmann transport (9 atoms, 4 bands, 540 irreducible k-points): 4 s on 4 vCPUs (AMD EPYC).", "Together these used 15 vCPU-minutes."]}}